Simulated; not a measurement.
{"series": "Diffusion of O as an interstitial along grain boundaries of RuAl (CsCl type)", "what_changes": "the boundary", "about": "These values are gathered from the members' own records, and the series may have further members that aren't given here. A pair of members is compared in the methods that have both. The methods disagree on it if two put it in opposite orders, each by more than any stated margin, and it's otherwise too close to tell if one is within that margin. Signs are counted likewise. A percentage is null where the mean size is within the margin. Agreement between methods doesn't show that they're right.", "quantities": [{"quantity": "migration barrier in the easiest direction, in eV", "methods_and_checks": ["r²SCAN forms and saddles in the DFT code, from a learned potential's search, with the other methods as single points on those structures, scaled to their own lattices. They're at 0 K, with one defect in a small periodic cell. Each migration barrier counts from the lowest state in its own cell, so a boundary that binds the mover can have a higher one than the crystal and still carry more. A migration barrier leaves out the cost of forming the defect. Antisites weren't sought beside a guest, while one of the host's own defects stands for any small group that was found with that atom less or more. Too few measurements could be compared to pass or fail our migration barriers in conducting compounds. The mean error of r²SCAN was 1.56 eV for 3 loosely measured activation energies of guests in films of TiN (205% of their size, with all of ours too high). Such measurements disagree widely, and a film may have open gaps between its grains."], "members": [{"member": "Σ3 (112)[1-10] symmetric tilt boundary", "r²SCAN": 1.39, "PBEsol": 1.1, "RPBE": 1.07}, {"member": "Σ5 (210)[001] symmetric tilt boundary", "r²SCAN": 0.35, "PBEsol": 0.28, "RPBE": 0.27}, {"member": "Σ5 (310)[001] symmetric tilt boundary", "r²SCAN": 0.83, "PBEsol": 0.65, "RPBE": 0.62}, {"member": "Σ7 (321)[-111] symmetric tilt boundary", "r²SCAN": 1.04, "PBEsol": 0.91, "RPBE": 0.91}, {"member": "Σ3 (111)[1-10] symmetric tilt boundary", "r²SCAN": 1.29, "PBEsol": 1.3, "RPBE": 1.14}, {"member": "Σ9 (221)[1-10] symmetric tilt boundary", "r²SCAN": 1.9, "PBEsol": 1.78, "RPBE": 1.63}], "agreement": {"margin": 0.05, "all methods": {"on_each_member's_sign": {"agree": 6, "disagree": 0}, "on_each_pair's_order": {"agree": 14, "disagree": 1}}, "PBEsol against r²SCAN": {"on_each_member's_sign": {"agree": 6, "disagree": 0}, "on_each_pair's_order": {"agree": 14, "disagree": 1}, "mean_difference": -0.13, "mean_absolute_difference_as_percent_of_the_mean_size": 11.8, "mean_absolute_difference_in_changes_between_members_as_percent_of_their_mean_size": 19.0}, "RPBE against r²SCAN": {"on_each_member's_sign": {"agree": 6, "disagree": 0}, "on_each_pair's_order": {"agree": 14, "disagree": 1}, "mean_difference": -0.193, "mean_absolute_difference_as_percent_of_the_mean_size": 17.1, "mean_absolute_difference_in_changes_between_members_as_percent_of_their_mean_size": 17.4}}}, {"quantity": "segregation energy of the lowest state, in eV (negative where it's bound)", "methods_and_checks": ["r²SCAN forms and saddles in the DFT code, from a learned potential's search, with the other methods as single points on those structures, scaled to their own lattices. They're at 0 K, with one defect in a small periodic cell. Each migration barrier counts from the lowest state in its own cell, so a boundary that binds the mover can have a higher one than the crystal and still carry more. A migration barrier leaves out the cost of forming the defect. Antisites weren't sought beside a guest, while one of the host's own defects stands for any small group that was found with that atom less or more. Too few measurements could be compared to pass or fail our migration barriers in conducting compounds. The mean error of r²SCAN was 1.56 eV for 3 loosely measured activation energies of guests in films of TiN (205% of their size, with all of ours too high). Such measurements disagree widely, and a film may have open gaps between its grains."], "members": [{"member": "Σ3 (112)[1-10] symmetric tilt boundary", "r²SCAN": -0.61, "PBEsol": -0.58, "RPBE": -0.61}, {"member": "Σ5 (210)[001] symmetric tilt boundary", "r²SCAN": -0.73, "PBEsol": -0.86, "RPBE": -0.88}, {"member": "Σ5 (310)[001] symmetric tilt boundary", "r²SCAN": -1.69, "PBEsol": -1.74, "RPBE": -1.74}, {"member": "Σ7 (321)[-111] symmetric tilt boundary", "r²SCAN": -1.0, "PBEsol": -1.03, "RPBE": -1.04}, {"member": "Σ3 (111)[1-10] symmetric tilt boundary", "r²SCAN": -0.61, "PBEsol": -0.89, "RPBE": -0.84}, {"member": "Σ9 (221)[1-10] symmetric tilt boundary", "r²SCAN": -1.29, "PBEsol": -1.31, "RPBE": -1.28}], "agreement": {"margin": 0.05, "all methods": {"on_each_member's_sign": {"agree": 6, "disagree": 0}, "on_each_pair's_order": {"agree": 13, "disagree": 0, "too_close_to_tell": 2}}, "PBEsol against r²SCAN": {"on_each_member's_sign": {"agree": 6, "disagree": 0}, "on_each_pair's_order": {"agree": 13, "disagree": 0, "too_close_to_tell": 2}, "mean_difference": -0.08, "mean_absolute_difference_as_percent_of_the_mean_size": 9.1, "mean_absolute_difference_in_changes_between_members_as_percent_of_their_mean_size": 24.6}, "RPBE against r²SCAN": {"on_each_member's_sign": {"agree": 6, "disagree": 0}, "on_each_pair's_order": {"agree": 13, "disagree": 0, "too_close_to_tell": 2}, "mean_difference": -0.0767, "mean_absolute_difference_as_percent_of_the_mean_size": 8.1, "mean_absolute_difference_in_changes_between_members_as_percent_of_their_mean_size": 21.5}}}, {"quantity": "migration barrier in the easiest direction less the perfect crystal's, in eV", "methods_and_checks": ["r²SCAN forms and saddles in the DFT code, from a learned potential's search, with the other methods as single points on those structures, scaled to their own lattices. They're at 0 K, with one defect in a small periodic cell. Each migration barrier counts from the lowest state in its own cell, so a boundary that binds the mover can have a higher one than the crystal and still carry more. A migration barrier leaves out the cost of forming the defect. Antisites weren't sought beside a guest, while one of the host's own defects stands for any small group that was found with that atom less or more. Too few measurements could be compared to pass or fail our migration barriers in conducting compounds. The mean error of r²SCAN was 1.56 eV for 3 loosely measured activation energies of guests in films of TiN (205% of their size, with all of ours too high). Such measurements disagree widely, and a film may have open gaps between its grains."], "members": [{"member": "Σ3 (112)[1-10] symmetric tilt boundary", "r²SCAN": -0.21, "PBEsol": -0.28, "RPBE": -0.19}, {"member": "Σ5 (210)[001] symmetric tilt boundary", "r²SCAN": -1.24, "PBEsol": -1.1, "RPBE": -0.99}, {"member": "Σ5 (310)[001] symmetric tilt boundary", "r²SCAN": -0.77, "PBEsol": -0.73, "RPBE": -0.64}, {"member": "Σ7 (321)[-111] symmetric tilt boundary", "r²SCAN": -0.56, "PBEsol": -0.47, "RPBE": -0.35}, {"member": "Σ3 (111)[1-10] symmetric tilt boundary", "r²SCAN": -0.31, "PBEsol": -0.08, "RPBE": -0.12}, {"member": "Σ9 (221)[1-10] symmetric tilt boundary", "r²SCAN": 0.3, "PBEsol": 0.4, "RPBE": 0.37}], "agreement": {"margin": 0.05, "all methods": {"on_each_member's_sign": {"agree": 6, "disagree": 0}, "on_each_pair's_order": {"agree": 14, "disagree": 1}}, "PBEsol against r²SCAN": {"on_each_member's_sign": {"agree": 6, "disagree": 0}, "on_each_pair's_order": {"agree": 14, "disagree": 1}, "mean_difference": 0.0883, "mean_absolute_difference_as_percent_of_the_mean_size": 19.8, "mean_absolute_difference_in_changes_between_members_as_percent_of_their_mean_size": 18.8}, "RPBE against r²SCAN": {"on_each_member's_sign": {"agree": 6, "disagree": 0}, "on_each_pair's_order": {"agree": 14, "disagree": 1}, "mean_difference": 0.145, "mean_absolute_difference_as_percent_of_the_mean_size": 25.7, "mean_absolute_difference_in_changes_between_members_as_percent_of_their_mean_size": 16.9}}}, {"quantity": "activation energy of that mover's dilute flux in the easiest direction less the perfect crystal's, in eV (with the segregation energy counted)", "methods_and_checks": ["r²SCAN forms and saddles in the DFT code, from a learned potential's search, with the other methods as single points on those structures, scaled to their own lattices. They're at 0 K, with one defect in a small periodic cell. Each migration barrier counts from the lowest state in its own cell, so a boundary that binds the mover can have a higher one than the crystal and still carry more. A migration barrier leaves out the cost of forming the defect. Antisites weren't sought beside a guest, while one of the host's own defects stands for any small group that was found with that atom less or more. Too few measurements could be compared to pass or fail our migration barriers in conducting compounds. The mean error of r²SCAN was 1.56 eV for 3 loosely measured activation energies of guests in films of TiN (205% of their size, with all of ours too high). Such measurements disagree widely, and a film may have open gaps between its grains."], "members": [{"member": "Σ3 (112)[1-10] symmetric tilt boundary", "r²SCAN": -0.81, "PBEsol": -0.86, "RPBE": -0.8}, {"member": "Σ5 (210)[001] symmetric tilt boundary", "r²SCAN": -1.97, "PBEsol": -1.96, "RPBE": -1.87}, {"member": "Σ5 (310)[001] symmetric tilt boundary", "r²SCAN": -2.46, "PBEsol": -2.48, "RPBE": -2.38}, {"member": "Σ7 (321)[-111] symmetric tilt boundary", "r²SCAN": -1.55, "PBEsol": -1.5, "RPBE": -1.39}, {"member": "Σ3 (111)[1-10] symmetric tilt boundary", "r²SCAN": -0.92, "PBEsol": -0.97, "RPBE": -0.96}, {"member": "Σ9 (221)[1-10] symmetric tilt boundary", "r²SCAN": -0.99, "PBEsol": -0.91, "RPBE": -0.91}], "agreement": {"margin": 0.05, "all methods": {"on_each_member's_sign": {"agree": 6, "disagree": 0}, "on_each_pair's_order": {"agree": 13, "disagree": 1, "too_close_to_tell": 1}}, "PBEsol against r²SCAN": {"on_each_member's_sign": {"agree": 6, "disagree": 0}, "on_each_pair's_order": {"agree": 13, "disagree": 1, "too_close_to_tell": 1}, "mean_difference": 0.00333, "mean_absolute_difference_as_percent_of_the_mean_size": 3.0, "mean_absolute_difference_in_changes_between_members_as_percent_of_their_mean_size": 8.2}, "RPBE against r²SCAN": {"on_each_member's_sign": {"agree": 6, "disagree": 0}, "on_each_pair's_order": {"agree": 14, "disagree": 0, "too_close_to_tell": 1}, "mean_difference": 0.065, "mean_absolute_difference_as_percent_of_the_mean_size": 5.4, "mean_absolute_difference_in_changes_between_members_as_percent_of_their_mean_size": 10.6}}}]}